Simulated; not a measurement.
{"formula": "Ba3Pd", "space_group": "Pnma", "property": "Bader charges", "method": {"name": "r²SCAN, with Bader's analysis of the density", "program": "our DFT code", "known_error": "In our tests on over 100 crystals, our DFT code's and VASP's mean charges of an element differed by 0.01 e in the median, and by about 0.3 e at most, in perchlorates, where our DFT code's match a calculation with all the electrons."}, "notes": ["A Bader charge is not an oxidation state: in a salt it's usually smaller, and in an alloy it also counts how the atoms share the space.", "Our own script averages the atoms' charges, and gives any maximum of the density on a bond between two like atoms of a non-metal or metalloid to those atoms.", "Electrons between the atoms, as in an electride, count as an atom's unless the density has a maximum there."], "values": {"mean_charges_e": {"Ba": 0.63, "Pd": -1.88}, "mean_basin_volumes_Å3": {"Ba": 46.0, "Pd": 47.3}}, "structure": {"cell": {"a": 8.373, "b": 11.735, "c": 7.54}, "sites": [["Ba", "4c", 0.0579, 0.25, 0.1739], ["Ba", "8d", 0.1646, 0.0793, 0.6871], ["Pd", "4c", 0.3827, 0.25, 0.9421]], "relaxed_in": "r²SCAN", "starting_structure": "a guess, made by putting other elements into another crystal's structure, and relaxing or resizing it with learned potentials"}, "ground_state": {"method": "r²SCAN", "program": "our DFT code", "energy_above_hull_meV_per_atom": 42, "magnetic_order": "none"}, "run_times": {"this_property": ["Our DFT code, r²SCAN single point with Bader charges (16 atoms, 120 k-points): 24 s on 16 vCPUs (Intel Xeon)."]}}